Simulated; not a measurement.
{"material": "amorphous Si₉₀Ta₁₀ oxide", "family": "silicate, aluminate and oxynitride glasses", "design": {"Al": 0, "Mg": 0, "Sr": 0, "La": 0, "Y": 0, "Sc": 0, "Ta": 10, "Ti": 0, "nitrogen": 0}, "nominal_atomic_percent": {"Si": 29.51, "Ta": 3.28, "O": 67.21}, "method": "One small cell of this glass, which a learned potential quenched from the melt. r²SCAN in the DFT code relaxed the atoms without spin, in a cell whose volume the potential had set, and HSE06 was run on the result. A gap lies between a cell's highest filled and lowest empty levels at Γ, so tail and defect states count. The formation energy is from the elements' crystals and O₂ and N₂ molecules, with no correction. The quench is many orders of magnitude faster than any real melt's, and the glass has no hydrogen or pores, so a deposited film may be denser or lighter. This composition may crystallise or unmix when it is really melted.", "check_against_measurements": "None of these values has been checked against measurements.", "atoms_in_the_cell": {"O": 53, "Si": 24, "Ta": 2}, "shows_crystalline_order": false, "formation_energy_ev_per_atom": -2.917, "r2scan_gap_ev": 3.864, "hse06_gap_ev": 5.076, "relaxation": {"converged": true, "steps": 7, "energy_change_ev": -0.122, "largest_force_left_ev_per_angstrom": 0.037}, "structure_from_the_learned_potential": {"cubic_cell_side_angstrom": 10.694, "positions_angstrom": {"O": [[1.749, 2.764, 1.695], [4.442, 3.868, 5.106], [4.654, 6.16, 6.711], [9.885, 9.478, 5.914], [8.319, 3.888, 8.604], [1.989, 9.168, 5.744], [0.592, 5.56, 5.208], [2.964, 9.834, 3.427], [7.689, 8.073, 5.174], [2.884, 0.61, 1.249], [0.287, 7.72, 7.257], [0.262, 3.25, 4.101], [5.761, 3.1, 9.076], [7.648, 4.262, 1.536], [3.301, 7.358, 10.307], [9.385, 8.758, 1.681], [6.027, 5.872, 4.544], [1.544, 5.15, 2.829], [7.354, 10.057, 0.856], [0.728, 6.964, 9.714], [5.432, 0.139, 7.419], [1.633, 9.407, 10.077], [7.988, 7.839, 10.307], [4.274, 8.739, 8.288], [2.438, 6.482, 7.769], [7.511, 10.508, 5.821], [5.207, 4.073, 0.795], [4.71, 8.492, 4.693], [8.556, 6.353, 8.017], [6.458, 4.289, 6.749], [1.179, 7.759, 1.328], [0.767, 10.351, 7.799], [9.282, 4.268, 6.226], [1.213, 1.274, 10.056], [7.922, 8.764, 7.756], [10.18, 3.79, 1.688], [6.535, 1.823, 0.893], [6.948, 7.859, 2.286], [0.077, 7.364, 3.514], [3.377, 2.7, 10.291], [0.11, 5.113, 8.081], [5.297, 10.589, 10.07], [2.61, 7.174, 4.175], [6.129, 6.94, 8.818], [9.482, 6.257, 1.49], [5.169, 10.598, 2.103], [7.32, 1.897, 7.354], [5.721, 1.572, 5.261], [3.774, 1.681, 3.555], [5.976, 3.087, 3.14], [9.015, 4.954, 3.744], [4.09, 5.049, 9.309], [3.15, 0.355, 8.616]], "Si": [[3.037, 8.693, 4.572], [1.264, 6.329, 3.941], [7.64, 7.476, 8.747], [6.488, 0.857, 6.467], [2.279, 1.884, 0.451], [5.35, 5.032, 5.832], [1.658, 10.688, 9.121], [4.567, 10.271, 8.637], [10.109, 4.464, 4.868], [9.027, 4.83, 2.104], [4.591, 3.728, 10.028], [0.824, 3.692, 2.597], [6.046, 0.275, 0.767], [8.323, 9.189, 6.232], [6.924, 3.325, 7.976], [9.239, 4.914, 7.741], [10.399, 7.538, 1.949], [0.616, 9.181, 6.663], [4.952, 2.56, 4.268], [0.9, 6.531, 8.171], [1.805, 7.868, 10.531], [6.361, 3.288, 1.595], [3.679, 0.34, 2.616], [7.896, 8.569, 1.06]], "Ta": [[4.201, 6.809, 8.546], [6.282, 7.632, 4.071]]}}, "structure_relaxed_by_dft": {"cubic_cell_side_angstrom": 10.694, "positions_angstrom": {"O": [[1.782, 2.804, 1.674], [4.446, 3.884, 5.082], [4.605, 6.182, 6.676], [9.898, 9.509, 5.915], [8.314, 3.91, 8.597], [2.006, 9.181, 5.74], [0.605, 5.569, 5.202], [2.943, 9.847, 3.41], [7.69, 8.114, 5.18], [2.914, 0.638, 1.239], [0.309, 7.708, 7.201], [0.296, 3.259, 4.085], [5.801, 3.052, 9.109], [7.649, 4.242, 1.552], [3.246, 7.292, 10.289], [9.361, 8.744, 1.673], [6.048, 5.884, 4.551], [1.484, 5.187, 2.791], [7.33, 10.016, 0.845], [0.659, 7.041, 9.681], [5.474, 0.116, 7.475], [1.694, 9.422, 10.096], [7.982, 7.804, 10.299], [4.251, 8.738, 8.335], [2.424, 6.453, 7.816], [7.52, 10.532, 5.825], [5.211, 4.024, 0.835], [4.708, 8.5, 4.648], [8.562, 6.363, 7.968], [6.411, 4.3, 6.783], [1.157, 7.752, 1.321], [0.78, 10.322, 7.821], [9.291, 4.261, 6.212], [1.219, 1.282, 10.057], [7.947, 8.778, 7.766], [10.181, 3.764, 1.661], [6.553, 1.795, 0.912], [6.923, 7.832, 2.286], [0.052, 7.377, 3.511], [3.397, 2.7, 10.273], [0.101, 5.114, 8.091], [5.252, 10.603, 10.114], [2.591, 7.192, 4.147], [6.125, 6.955, 8.784], [9.476, 6.242, 1.482], [5.175, 10.598, 2.138], [7.338, 1.922, 7.326], [5.657, 1.546, 5.304], [3.768, 1.693, 3.554], [6.018, 3.032, 3.176], [9.06, 4.951, 3.728], [4.209, 5.044, 9.311], [3.154, 0.383, 8.611]], "Si": [[3.021, 8.703, 4.548], [1.239, 6.342, 3.926], [7.634, 7.464, 8.727], [6.478, 0.86, 6.494], [2.291, 1.898, 0.434], [5.319, 5.045, 5.846], [1.673, 0.003, 9.13], [4.554, 10.277, 8.673], [10.142, 4.456, 4.861], [9.039, 4.808, 2.096], [4.634, 3.712, 10.044], [0.821, 3.7, 2.572], [6.037, 0.26, 0.788], [8.341, 9.224, 6.255], [6.926, 3.327, 7.986], [9.241, 4.913, 7.723], [10.381, 7.527, 1.944], [0.628, 9.189, 6.661], [4.946, 2.55, 4.281], [0.88, 6.536, 8.166], [1.771, 7.869, 10.52], [6.379, 3.25, 1.623], [3.685, 0.355, 2.618], [7.879, 8.533, 1.051]], "Ta": [[4.169, 6.806, 8.563], [6.293, 7.645, 4.079]]}}, "run_times": ["a learned potential's quench at 7 K/ps in LAMMPS, 4 melts to a run, 4 runs (399 to 400 atoms): 3,918 to 4,091 s each on 4 vCPUs (AMD EPYC).", "a learned potential's quench of 6 small cells in LAMMPS (79 atoms): 234 s on 4 vCPUs (AMD EPYC).", "r²SCAN relaxation, 6 runs (79 to 80 atoms): 27 to 50 s each on 16 vCPUs (AMD EPYC, Intel Xeon).", "r²SCAN single point, 6 runs (79 to 80 atoms): 5 to 23 s each on 16 vCPUs (AMD EPYC, Intel Xeon).", "HSE06 single point, 6 runs (79 to 80 atoms): 12 to 24 s each on 16 vCPUs (AMD EPYC)."]}